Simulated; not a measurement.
{"formula": "PtAuF6", "space_group": "P-1", "property": "orbital make-up of the electronic states", "method": {"name": "r²SCAN, with Löwdin's projections of the states", "program": "our DFT code", "known_error": "In our tests on 61 crystals, our DFT code and VASP agreed within 0.05 eV on a centre and 1 point on a share nine times in ten, but another choice of orbitals often changes a share by 10 to 60% of itself, and typically moves a centre by 0.1 eV, or by 0.3 for an early metal's d and 0.7 for a metal's p."}, "notes": ["Our DFT code projects the states on free atoms' orbitals, made orthogonal by Löwdin's method, and our own script averages over energy, so counts and shares are approximate.", "A shell's centre is the mean energy of the middle 80% of its filled states, over all its element's atoms, and its marks are the means around their 10% and 90% points. Its count includes its share of the bonds, so a formally empty shell has one too.", "What a shell has below the lowest energy that is counted, as in the 2s bands of N, O and F, is left out, so its count can be short.", "Energies are from the valence-band top, and states are counted down to −12 eV. A shell may have gaps between its marks, so its centre is a mean and needn't be a level. Weight in a distant band can pull a mark far out, and the centre too.", "The shares of the highest filled and the lowest empty state are means over any states that are degenerate with them. Those within 0.3 eV can differ, since a flatter band nearby can outweigh that state.", "The rest of the states lies in shells that aren't named, such as most elements' outer s, or in no orbital, as between the atoms. Most metals' empty p shells aren't projected on, so their neighbours' counts and shares take in part of that weight.", "These states are calculated without spin–orbit coupling, which would split Au 5d and Pt 5d.", "The remaining notes are on the crystal's structure and ground state.", "r²SCAN can choose the wrong magnetic order, or give one to a crystal that really has none."], "caution": "The crystal's structure or ground state is in some doubt; see the notes after the results.", "structure": {"cell": {"a": 5.011, "b": 5.07, "c": 10.28, "alpha": 79.25, "beta": 79.75, "gamma": 61.1}, "sites": [["Pt", "2i", 0.163, 0.3064, 0.2494], ["Au", "1a", 0, 0, 0], ["Au", "1h", 0.5, 0.5, 0.5], ["F", "2i", 0.1183, 0.6509, 0.8711], ["F", "2i", 0.105, 0.9856, 0.358], ["F", "2i", 0.1724, 0.4081, 0.6345], ["F", "2i", 0.2374, 0.6353, 0.1404], ["F", "2i", 0.4581, 0.2441, 0.3679], ["F", "2i", 0.5139, 0.9655, 0.8637]], "relaxed_in": "r²SCAN", "starting_structure": "a guess, made by putting other elements into another crystal's structure, and relaxing or resizing it with learned potentials"}, "values": {"filled_shells": {"Pt 5d": {"electrons_per_atom": 7.4, "centre_eV": -3.62, "lower_mark_eV": -7.1, "upper_mark_eV": -0.5}, "Au 5d": {"electrons_per_atom": 9.2, "centre_eV": -2.18, "lower_mark_eV": -5.4, "upper_mark_eV": -0.7}, "F 2p": {"electrons_per_atom": 5.5, "centre_eV": -4.13, "lower_mark_eV": -6.7, "upper_mark_eV": -1.4}}, "shares_within_0.3_eV_of_the_valence_band_top_percent": {"F 2p": 42, "Au 5d": 32, "Pt 5d": 23, "the rest": 3}, "shares_within_0.3_eV_of_the_conduction_band_bottom_percent": {"Au 5d": 56, "F 2p": 29, "Pt 5d": 10, "the rest": 4}, "shares_of_the_highest_filled_state_percent": {"F 2p": 44, "Au 5d": 29, "Pt 5d": 25, "the rest": 2}, "shares_of_the_lowest_empty_state_percent": {"Au 5d": 53, "F 2p": 28, "Pt 5d": 14, "the rest": 5}, "other_spins_edge_below_the_valence_band_top_eV": 0.15, "other_spins_edge_above_the_conduction_band_bottom_eV": 1.21, "top_and_bottom_have_opposite_spins": true}, "ground_state": {"method": "r²SCAN", "program": "our DFT code", "energy_above_hull_meV_per_atom": 0, "magnetic_order": "ferromagnetic", "kind_of_order_is_decided_in_this_method": false}, "notes_on_the_results": {"notes": ["The remaining notes are on the crystal's structure and ground state.", "The magnetic order is undecided, since the lowest states are too close to rank with confidence.", "The gap depends on the order: in r²SCAN and on the same k-points, another state, with opposed spins and no net moment, has a gap that is 0.06 eV wider.", "Without a U, the gap in r²SCAN of a compound with moments on an open d shell can be several times too narrow."]}, "run_times": {"this_property": ["Our DFT code, r²SCAN single point with density of states (16 atoms, 147 k-points, 1,014-point k-mesh for the density of states, spin-polarised): 2.6 min on 16 vCPUs (AMD EPYC)."]}}